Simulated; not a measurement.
{"material": "amorphous Si₇₂Sc₂₈ oxide", "family": "silicate, aluminate and oxynitride glasses", "design": {"Al": 0, "Mg": 0, "Sr": 0, "La": 0, "Y": 0, "Sc": 28, "Ta": 0, "Ti": 0, "nitrogen": 0}, "nominal_atomic_percent": {"Si": 25.18, "Sc": 9.79, "O": 65.03}, "method": "One small cell of this glass, which a learned potential quenched from the melt. r²SCAN in the DFT code relaxed the atoms without spin, in a cell whose volume the potential had set, and HSE06 was run on the result. A gap lies between a cell's highest filled and lowest empty levels at Γ, so tail and defect states count. The formation energy is from the elements' crystals and O₂ and N₂ molecules, with no correction. The quench is many orders of magnitude faster than any real melt's, and the glass has no hydrogen or pores, so a deposited film may be denser or lighter. This composition may crystallise or unmix when it is really melted.", "check_against_measurements": "None of these values has been checked against measurements.", "atoms_in_the_cell": {"O": 52, "Sc": 8, "Si": 20}, "shows_crystalline_order": false, "formation_energy_ev_per_atom": -3.091, "r2scan_gap_ev": 3.715, "hse06_gap_ev": 5.086, "relaxation": {"converged": true, "steps": 7, "energy_change_ev": -0.122, "largest_force_left_ev_per_angstrom": 0.018}, "structure_from_the_learned_potential": {"cubic_cell_side_angstrom": 10.481, "positions_angstrom": {"O": [[1.614, 5.722, 0.456], [6.278, 6.158, 0.023], [8.784, 0.981, 7.4], [2.315, 10.134, 5.152], [10.243, 1.395, 9.323], [2.417, 9.962, 10.464], [0.987, 1.751, 4.029], [6.629, 5.191, 8.081], [2.118, 10.344, 2.586], [10.377, 10.406, 1.086], [4.695, 9.365, 1.286], [8.448, 7.734, 10.232], [1.72, 4.728, 8.49], [8.597, 5.726, 1.496], [7.294, 5.653, 5.561], [4.749, 10.341, 9.154], [1.074, 8.159, 1.313], [3.994, 1.815, 4.613], [8.536, 9.425, 5.656], [9.718, 9.2, 8.545], [6.349, 3.596, 10.288], [8.654, 1.957, 2.231], [4.112, 3.596, 1.641], [8.971, 4.426, 7.276], [10.081, 4.01, 4.193], [2.222, 4.133, 4.611], [8.405, 7.025, 7.593], [0.687, 2.789, 6.357], [9.039, 7.544, 3.821], [4.016, 1.23, 0.954], [0.044, 6.646, 9.08], [5.454, 3.796, 5.495], [0.984, 6.14, 3.01], [3.134, 2.801, 9.598], [2.901, 7.518, 5.277], [1.624, 2.444, 1.222], [0.031, 9.743, 4.002], [4.163, 9.41, 6.768], [4.881, 1.549, 7.05], [4.554, 9.243, 4.075], [6.834, 4.349, 3.269], [6.21, 1.358, 2.742], [5.048, 6.086, 4.063], [3.407, 3.509, 6.986], [8.136, 10.012, 3.114], [6.596, 10.217, 7.093], [8.045, 0.136, 9.993], [4.328, 5.008, 9.071], [10.25, 3.982, 9.947], [3.272, 6.897, 2.228], [7.004, 7.931, 1.771], [7.719, 1.295, 4.954]], "Sc": [[9.448, 5.642, 3.331], [6.093, 3.277, 1.754], [4.323, 0.61, 3.097], [8.416, 9.517, 1.045], [10.138, 3.027, 7.929], [5.072, 7.833, 2.613], [10.233, 2.155, 0.787], [2.898, 5.896, 4.14]], "Si": [[4.368, 2.662, 5.951], [9.29, 7.636, 8.789], [3.488, 8.999, 5.35], [5.909, 4.91, 9.481], [1.319, 0.199, 4.026], [7.852, 5.543, 7.103], [7.85, 0.279, 6.243], [3.142, 2.66, 0.75], [4.026, 10.269, 0.125], [5.06, 0.029, 7.548], [7.58, 6.74, 0.811], [1.73, 6.731, 1.712], [9.073, 9.07, 4.192], [0.712, 5.276, 9.669], [9.182, 0.252, 8.851], [6.135, 4.969, 4.597], [3.193, 3.998, 8.494], [7.741, 1.168, 3.304], [0.879, 3.226, 4.81], [1.364, 9.742, 1.21]]}}, "structure_relaxed_by_dft": {"cubic_cell_side_angstrom": 10.481, "positions_angstrom": {"O": [[1.622, 5.708, 0.481], [6.354, 6.111, 10.479], [8.783, 0.936, 7.394], [2.309, 10.153, 5.141], [10.199, 1.397, 9.328], [2.409, 9.973, 10.467], [0.985, 1.763, 4.021], [6.679, 5.033, 8.074], [2.096, 10.342, 2.582], [10.356, 10.392, 1.064], [4.681, 9.382, 1.282], [8.466, 7.756, 10.268], [1.759, 4.794, 8.487], [8.667, 5.723, 1.471], [7.298, 5.659, 5.57], [4.726, 10.373, 9.144], [1.076, 8.156, 1.313], [3.984, 1.828, 4.62], [8.491, 9.379, 5.653], [9.724, 9.175, 8.545], [6.338, 3.547, 10.328], [8.662, 1.941, 2.24], [4.074, 3.625, 1.655], [9.057, 4.468, 7.222], [10.08, 4.008, 4.189], [2.212, 4.138, 4.621], [8.355, 7.006, 7.653], [0.696, 2.761, 6.356], [9.039, 7.542, 3.782], [4.025, 1.253, 0.948], [0.016, 6.618, 9.118], [5.431, 3.824, 5.437], [1.019, 6.135, 3.027], [3.115, 2.846, 9.603], [2.884, 7.53, 5.287], [1.617, 2.438, 1.217], [0.007, 9.754, 4.021], [4.142, 9.433, 6.762], [4.905, 1.571, 7.027], [4.532, 9.264, 4.067], [6.838, 4.408, 3.24], [6.199, 1.38, 2.769], [5.069, 6.14, 4.056], [3.438, 3.54, 6.996], [8.108, 9.997, 3.105], [6.578, 10.204, 7.109], [8.03, 0.081, 9.983], [4.368, 5.015, 9.092], [10.297, 3.962, 9.935], [3.28, 6.909, 2.236], [6.986, 7.876, 1.776], [7.709, 1.274, 4.958]], "Sc": [[9.485, 5.638, 3.316], [6.043, 3.294, 1.777], [4.303, 0.626, 3.119], [8.422, 9.495, 1.044], [10.135, 3.026, 7.899], [5.044, 7.841, 2.603], [10.235, 2.189, 0.774], [2.908, 5.893, 4.166]], "Si": [[4.376, 2.693, 5.947], [9.284, 7.622, 8.813], [3.459, 9.009, 5.351], [5.942, 4.859, 9.489], [1.298, 0.209, 4.019], [7.87, 5.518, 7.103], [7.833, 0.248, 6.241], [3.137, 2.676, 0.744], [4.014, 10.288, 0.12], [5.041, 0.05, 7.535], [7.609, 6.712, 0.818], [1.743, 6.737, 1.72], [9.054, 9.054, 4.182], [0.741, 5.273, 9.678], [9.183, 0.224, 8.85], [6.147, 5.01, 4.578], [3.212, 4.042, 8.503], [7.736, 1.162, 3.303], [0.876, 3.233, 4.814], [1.355, 9.742, 1.205]]}}, "run_times": ["a learned potential's quench at 7 K/ps in LAMMPS, 4 melts to a run, 4 runs (398 to 403 atoms): 3,692 to 4,913 s each on 4 vCPUs (AMD EPYC).", "a learned potential's quench of 6 small cells in LAMMPS (80 atoms): 195 s on 4 vCPUs (AMD EPYC).", "r²SCAN relaxation, 6 runs (80 atoms): 32 to 164 s each on 16 vCPUs (AMD EPYC, Intel Xeon).", "r²SCAN single point, 6 runs (80 atoms): 6 to 20 s each on 16 vCPUs (Intel Xeon).", "HSE06 single point, 6 runs (80 atoms): 16 to 44 s each on 16 vCPUs (AMD EPYC, Intel Xeon)."]}